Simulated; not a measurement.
{"property": "wetting of a surface by a metal: the energies of its first pseudomorphic layers", "metal": "Re", "substrate": "Pd(100)", "series": ["Whole layers on Pd(100), by the metal", "Whole layers of Re, by the substrate"], "slab": "The slab was cut from the bulk crystal, and its lowest 2 atoms are held. Its cell has 9 atoms.", "method": "Plane-wave PAW DFT, with a dipole correction, a 17×17 k-mesh and 0.15 eV of Gaussian smearing, from which the energies are extrapolated to none. r²SCAN+rVV10 (cutoff 450 eV) chose the structures. PBEsol (420 eV), rev-vdW-DF2 (420 eV) and RPBE (420 eV) relaxed those again wherever they give a value, with no wider search. Each of these has its own lattice constant. In the DFT code each final energy had a search for lower electronic states with collinear spins, which doesn't try every magnetic order. There is no spin–orbit, zero-point or thermal term, and no vibrations were calculated. The free atom is in each method's lowest state, which needn't be the real atom's.", "search": "Each layer has one atom in the face's smallest cell. It was relaxed from each deep hollow of the best stack so far. Each method then relaxed the best again from a shifted start with no symmetry, while the other places may be saddles. The buried layer began as the first, with its atom and the substrate's top one swapped. The face's smallest cell allows nothing with a longer period, such as a slightly denser or looser layer, a dislocation, a ripple, or an alloy or antiferromagnetic order within a layer, any of which could lie lower. The clean face is unreconstructed too, which favours wetting where the real one reconstructs.", "definitions": "A layer's energy is the best stack's with it less the best without it, for each atom, over the unstrained bulk metal. If the first is negative, a whole layer is lower than large islands on this bare surface, so the metal wets it in equilibrium. If it's positive, this pseudomorphic layer alone doesn't wet.", "known_errors": "This method missed our own mark against measurements. In r²SCAN+rVV10 the first layer's sign gave the observed growth in 29 of 35 pairs, and wrongly said 'wets' in 1 and 'does not wet' in 5, while guessing that metals alone are wetted gets 29. Most of the latter misses are cobalt's. Real growth needn't be in equilibrium, and no nitride or carbide was among those pairs. On twelve of their own faces, metals' layers, which should be zero, were within 0.04 eV of it (about 1% of their cohesive energies). The smallest cell can hold a layer that isn't stable. Growing a stack layer by layer can miss a lower one. ", "doubts": ["Some of these results are doubtful; see the notes after them."], "layers'_energies_over_the_bulk_metal_eV": {"layer 1": {"r²SCAN+rVV10": 1.37, "PBEsol": 1.21, "rev-vdW-DF2": 1.24, "RPBE": 1.41}, "layer 2": {"r²SCAN+rVV10": -0.25, "PBEsol": -0.23, "rev-vdW-DF2": -0.25, "RPBE": -0.32}, "layer 3": {"r²SCAN+rVV10": 0.04, "PBEsol": 0.02, "rev-vdW-DF2": 0.05, "RPBE": 0.1}}, "agreement_on_the_sign": {"layer 1": "all 4 methods agree", "layer 2": "all 4 methods agree", "layer 3": "too close to tell, as a value is within 0.04 eV of zero"}, "first_layer's_change_of_the_surface_energy_J_per_m2": {"r²SCAN+rVV10": 2.89, "PBEsol": 2.59, "rev-vdW-DF2": 2.6, "RPBE": 2.86}, "first_layer's_binding_against_free_atoms_eV": {"r²SCAN+rVV10": 6.59, "PBEsol": 7.57, "rev-vdW-DF2": 6.84, "RPBE": 5.63}, "first_layer_buried_under_the_substrate's_top_layer_over_lying_on_it_eV": {"r²SCAN+rVV10": -1.28, "PBEsol": -1.33, "rev-vdW-DF2": -1.29, "RPBE": -1.35}, "free_atom's_unpaired_electrons": {"r²SCAN+rVV10": 5.0, "PBEsol": 5.0, "rev-vdW-DF2": 5.0, "RPBE": 5.0}, "bulk_metal_cohesive_energy_eV": {"r²SCAN+rVV10": 7.96, "PBEsol": 8.79, "rev-vdW-DF2": 8.08, "RPBE": 7.04}, "in_r²SCAN+rVV10": {"surface_cell_ang": [[2.751, 0.0], [0.0, 2.751]], "bulk_metal": "hcp, with a = 2.752 Å and c = 4.453 Å", "principal_strains_of_the_layers_percent": {"against fcc (100) at the same volume per atom": [0.3, 0.3]}, "clean_slab": {"work_function_eV": 5.13}, "with 1 layer": {"neighbours_beneath_from_the_first_layer_up": ["4 Pd at 2.66 Å, and straight above Pd at a depth of 3.84 Å"], "bader_charges_from_the_first_layer_up_e": [0.22], "Hirshfeld_moments_from_the_first_layer_up_muB": [0.04], "top_layer's_d_band_centre_within_-10_to_8_eV_of_the_Fermi_level_eV": -0.88, "work_function_eV": 5.54, "atoms_ang": ["Pd 0.000 0.000 2.000", "Pd 1.376 1.376 3.945", "Pd 0.000 0.000 5.886", "Pd 1.376 1.376 7.841", "Pd 0.000 0.000 9.794", "Pd 1.376 1.376 11.739", "Pd 0.000 0.000 13.684", "Pd 1.376 1.376 15.648", "Pd 0.000 0.000 17.676", "Re 1.376 1.376 19.488"]}, "with 2 layers": {"neighbours_beneath_from_the_first_layer_up": ["4 Pd at 2.76 Å, and straight above Pd at a depth of 3.94 Å", "4 Re at 2.60 Å, and straight above Pd at a depth of 3.68 Å"], "bader_charges_from_the_first_layer_up_e": [0.3, -0.06], "Hirshfeld_moments_from_the_first_layer_up_muB": [0.0, 0.0], "top_layer's_d_band_centre_within_-10_to_8_eV_of_the_Fermi_level_eV": -0.72, "work_function_eV": 4.74, "atoms_ang": ["Pd 0.000 0.000 2.000", "Pd 1.376 1.376 3.945", "Pd 0.002 0.002 5.886", "Pd 1.378 1.378 7.839", "Pd 0.004 0.004 9.793", "Pd 1.381 1.381 11.740", "Pd 0.007 0.007 13.685", "Pd 1.383 1.383 15.650", "Pd 0.008 0.008 17.639", "Re 1.384 1.384 19.591", "Re 2.760 2.760 21.320"]}, "with 3 layers": {"neighbours_beneath_from_the_first_layer_up": ["4 Pd at 2.71 Å, and straight above Pd at a depth of 3.90 Å", "4 Re at 2.74 Å, and straight above Pd at a depth of 3.82 Å", "4 Re at 2.67 Å, and straight above Re at a depth of 3.75 Å"], "bader_charges_from_the_first_layer_up_e": [0.23, 0.1, -0.08], "Hirshfeld_moments_from_the_first_layer_up_muB": [-0.01, 0.0, 0.0], "top_layer's_d_band_centre_within_-10_to_8_eV_of_the_Fermi_level_eV": -0.79, "work_function_eV": 4.79, "atoms_ang": ["Pd 0.000 0.000 2.000", "Pd 1.376 1.376 3.945", "Pd 0.001 0.001 5.887", "Pd 1.377 1.377 7.843", "Pd 0.002 0.002 9.797", "Pd 1.378 1.378 11.745", "Pd 0.003 0.003 13.692", "Pd 1.379 1.379 15.658", "Pd 0.004 0.004 17.663", "Re 1.380 1.380 19.555", "Re 2.756 2.756 21.482", "Re 4.131 4.131 23.307"]}, "with the buried layer": {"top_atoms_ang": ["Pd 0.000 0.000 13.709", "Pd 1.376 1.376 15.715", "Re 0.000 0.000 17.575", "Pd 1.376 1.376 19.405"]}}, "notes_on_the_results": {"doubts": ["The program questioned the state or energy of the stack of 1 in RPBE (unconfirmed_state), the stack of 3 in rev-vdW-DF2 (unconfirmed_state), the stack of 3 in RPBE (unconfirmed_state), the buried layer in r²SCAN+rVV10 (unconfirmed_state) and the clean slab in RPBE (unconfirmed_state).", "The clean slab is magnetic in r²SCAN+rVV10 and RPBE, which may be an artefact, and the energies there include whatever of that magnetism the metal quenches."]}, "run_times": ["r²SCAN+rVV10 relaxation of a bulk metal in the DFT code, 2 runs (1 to 2 atoms): 9 to 15 s each on 8 vCPUs (AMD EPYC).", "r²SCAN+rVV10 relaxation of a clean slab (9 atoms): 262 s on 16 vCPUs (AMD EPYC).", "r²SCAN+rVV10 relaxation of whole layers, with the search for lower states, in the DFT code, 4 runs (10 to 12 atoms): 306 to 720 s each on 8 vCPUs (AMD EPYC).", "r²SCAN+rVV10 relaxation of whole layers from a shifted start, with no symmetry, in the DFT code, 8 runs (10 to 12 atoms): 179 to 502 s each on 8 vCPUs (AMD EPYC).", "PBEsol relaxation of a bulk metal in the DFT code, 2 runs (1 to 2 atoms): 7 to 9 s each on 8 vCPUs (AMD EPYC).", "PBEsol relaxation of a clean slab (9 atoms): 21 s on 16 vCPUs (AMD EPYC).", "PBEsol relaxation of whole layers, with the search for lower states, in the DFT code, 4 runs (10 to 12 atoms): 169 to 317 s each on 8 vCPUs (AMD EPYC).", "PBEsol relaxation of whole layers from a shifted start, with no symmetry, in the DFT code, 4 runs (10 to 12 atoms): 57 to 101 s each on 8 vCPUs (AMD EPYC).", "rev-vdW-DF2 relaxation of a bulk metal in the DFT code, 2 runs (1 to 2 atoms): 9 to 11 s each on 8 vCPUs (AMD EPYC).", "rev-vdW-DF2 relaxation of a clean slab (9 atoms): 27 s on 16 vCPUs (AMD EPYC).", "rev-vdW-DF2 relaxation of whole layers, with the search for lower states, in the DFT code, 4 runs (10 to 12 atoms): 153 to 347 s each on 8 vCPUs (AMD EPYC).", "rev-vdW-DF2 relaxation of whole layers from a shifted start, with no symmetry, in the DFT code, 4 runs (10 to 12 atoms): 81 to 124 s each on 8 vCPUs (AMD EPYC, Intel Xeon).", "RPBE relaxation of a bulk metal in the DFT code, 2 runs (1 to 2 atoms): 8 to 12 s each on 8 vCPUs (AMD EPYC).", "RPBE relaxation of a clean slab (9 atoms): 18 s on 16 vCPUs (AMD EPYC).", "RPBE relaxation of whole layers, with the search for lower states, in the DFT code, 4 runs (10 to 12 atoms): 161 to 319 s each on 8 vCPUs (AMD EPYC).", "RPBE relaxation of whole layers from a shifted start, with no symmetry, in the DFT code, 4 runs (10 to 12 atoms): 161 to 302 s each on 8 vCPUs (AMD EPYC).", "r²SCAN+rVV10 single point of a clean slab, with the search for lower states, in the DFT code (9 atoms): 216 s on 16 vCPUs (AMD EPYC).", "r²SCAN+rVV10 states of a free atom in the DFT code (1 atoms): 34 s on 8 vCPUs (AMD EPYC).", "PBEsol single point of a clean slab, with the search for lower states, in the DFT code (9 atoms): 96 s on 16 vCPUs (AMD EPYC).", "PBEsol states of a free atom in the DFT code (1 atoms): 11 s on 8 vCPUs (AMD EPYC).", "rev-vdW-DF2 single point of a clean slab, with the search for lower states, in the DFT code (9 atoms): 69 s on 16 vCPUs (AMD EPYC).", "rev-vdW-DF2 states of a free atom in the DFT code (1 atoms): 17 s on 8 vCPUs (AMD EPYC).", "RPBE single point of a clean slab, with the search for lower states, in the DFT code (9 atoms): 121 s on 16 vCPUs (AMD EPYC).", "RPBE states of a free atom in the DFT code (1 atoms): 10 s on 8 vCPUs (AMD EPYC)."]}